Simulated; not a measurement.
{"formula": "MnPd4Pt", "space_group": "Cmmm", "property": "magnetocrystalline anisotropy and orbital moments", "method": {"name": "r²SCAN with spin–orbit coupling, in the projected form, by second variation, summed by tetrahedra", "program": "dft", "known_error": "On 20 ferromagnetic metals in our tests, given their measured structures and orders, it had the measured easy direction for 16 and the anisotropy constant within a factor of two for 10, but another order can reverse its sign. r²SCAN has no unique form for spins that can tilt. On 60 random magnets with small cells, in the DFT code but with smearing, older PAW data and coarser k-meshes, the spin–orbit part in its multicollinear form, which we trust less, differed from the projected form's by a median of 21%, and had the other sign for 6. In the projected form, second variation came within 10% of self-consistent runs for 56 of the 58 of those that had both."}, "notes": ["The anisotropy field is 2K/M, the magnetic hardness is √(K/μ₀M²), and the bound on the energy product is for a coercivity as large as that field.", "With so heavy an element, second variation can be a third off a self-consistent result.", "The anisotropy is for 0 K, and includes the dipolar energy. We haven't tested the orbital moments against measurements.", "An element's sites are numbered as they come in the structure.", "The remaining notes are on the crystal's structure and ground state.", "r²SCAN can give a metal moments that are too large, or that the real one lacks, and can choose the wrong order."], "structure": {"cell": {"a": 3.885, "b": 11.749, "c": 3.919}, "sites": [["Mn", "2a", 0, 0, 0], ["Pd", "4i", 0, 0.3363, 0], ["Pd", "4j", 0, 0.166, 0.5], ["Pt", "2c", 0.5, 0, 0.5]], "relaxed_in": "r²SCAN", "starting_structure": "a guess, made by putting other elements into another crystal's structure, and relaxing or resizing it with learned potentials"}, "values": {"anisotropy_constant_MJ_per_m3": 3.98, "anisotropy_energy_meV_per_magnetic_atom": 2.2, "easy_axis": "b", "hard_axis": "c", "direction_is_clear_of_the_k_point_error": true, "anisotropy_field_T": 13, "magnetic_hardness_parameter": 2.96, "bound_on_the_energy_product_kJ_per_m3": 114, "spin_magnetisation_T": 0.76, "orbital_moments_μB": {"spins along b": {"Mn": 0.019, "Pd1": 0.026, "Pd2": 0.03, "Pt": 0.06}, "spins along a": {"Mn": 0.019, "Pd1": 0.006, "Pd2": 0.021, "Pt": 0.118}}}, "ground_state": {"method": "r²SCAN", "program": "dft", "energy_above_hull_meV_per_atom": 0, "magnetic_order": "ferromagnetic"}, "notes_on_the_results": {"notes": ["Spin–orbit coupling is added to the collinear state by second variation. In r²SCAN the spin moments within atomic spheres are Mn 4.15, Pd1 0.33, Pd2 0.30, Pt 0.39 μB. The magnetic atoms are taken to be those of Mn.", "The easiest direction is b. Spins along a cost 2.22 meV per magnetic atom more, and along c, the hardest, 2.34. The barrier between the first two is K = 3.98 MJ/m³, to within about 0.26 from the k-points and how they are summed.", "In meV per magnetic atom, the energy along a less that along b is made of +1.97 from spin–orbit coupling in second variation with smearing, +0.29 from removing the smearing and −0.04 from the dipolar fields between the atoms (without a sample's shape). Half the change in each element's spin–orbit energy is Mn +0.33, Pd −0.19, Pt +1.30. That splits what two elements cause together equally between them, and would add up to the first part if second order were exact.", "Orbital moments are means over a site's atoms, projected on orthogonalised (Löwdin) atomic orbitals, in second variation, and positive where parallel to the atom's spin.", "The dipolar part is summed over the spin density of the run without spin–orbit coupling. It leaves out each atom's field on itself, taking an atom to be all the points that lie nearest to it.", "In its projected form, r²SCAN sees the spin density only along the direction that is being tested, so a tilt of the spins away from that direction has no exchange field.", "The finest k-mesh has 15,552 points. The directions' energies are summed on it by tetrahedra, which have no smearing but converge more slowly with the k-mesh. The density, the spin and orbital moments and the elements' shares have a Gaussian smearing of 0.1 eV. The PAW data and the cutoff, of 627 eV, are the defaults of the DFT code."]}, "run_times": {"this_property": ["r²SCAN single point (6 atoms, 576 k-points, spin-polarised): 35 s on 4 vCPUs (Intel Xeon).", "NumPy and SciPy, dipolar sum over the spin density: 3 s on 4 vCPUs (Intel Xeon).", "r²SCAN single point with force-theorem magnetic anisotropy, continued from the converged state, 2 runs (6 atoms, 576 k-points, spin-polarised): 4.9 min (4,608-point k-mesh for the non-self-consistent bands) and 11 min (15,552-point k-mesh for the non-self-consistent bands) on 4 vCPUs (Intel Xeon).", "Together these used 67 vCPU-minutes."]}}